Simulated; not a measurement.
{"formula": "CaPd6Bi4", "space_group": "P-6m2", "property": "orbital make-up of the electronic states", "method": {"name": "r²SCAN, with Löwdin's projections of the states", "program": "our DFT code", "known_error": "In our tests on 61 crystals, our DFT code and VASP agreed within 0.05 eV on a centre and 1 point on a share nine times in ten, but another choice of orbitals often changes a share by 10 to 60% of itself, and typically moves a centre by 0.1 eV, or by 0.3 for an early metal's d and 0.7 for a metal's p."}, "notes": ["Our DFT code projects the states on free atoms' orbitals, made orthogonal by Löwdin's method, and our own script averages over energy, so counts and shares are approximate.", "A shell's centre is the mean energy of the middle 80% of its filled states, over all its element's atoms, and its marks are the means around their 10% and 90% points. Its count includes its share of the bonds, so a formally empty shell has one too.", "Energies are from the Fermi level, and states are counted down to −12 eV, or −17 for Bi 6s and Bi 6p. A shell may have gaps between its marks, so its centre is a mean and needn't be a level. Weight in a distant band can pull a mark far out, and the centre too.", "Densities of states are of both spins, and are converged to about 5%, except beside narrow peaks and in dips. Those at the Fermi level are averaged over about 0.1 eV, so beside a steep edge they take in its tail.", "The rest of the states lies in shells that aren't named, such as most elements' outer s, or in no orbital, as between the atoms. Most metals' empty p shells aren't projected on, so their neighbours' counts and shares take in part of that weight.", "The empty d shell of Ca is projected on for the shares, and not for the counts.", "The d shell of Ca is wide enough to take in part of the neighbours' states, so its weight at the Fermi level can be too high.", "These states are calculated without spin–orbit coupling, which would split Bi 6p."], "values": {"filled_shells": {"Pd 4d": {"electrons_per_atom": 9.4, "centre_eV": -2.97, "lower_mark_eV": -4.5, "upper_mark_eV": -1.6}, "Bi 6s": {"electrons_per_atom": 1.7, "centre_eV": -11.48, "lower_mark_eV": -12.4, "upper_mark_eV": -5.5}, "Bi 6p": {"electrons_per_atom": 3.4, "centre_eV": -3.53, "lower_mark_eV": -5.5, "upper_mark_eV": -0.5}}, "states_at_the_fermi_level_per_eV_per_atom": 0.43, "mean_states_per_eV_per_atom_in_ranges_from_the_fermi_level": {"−1.5 to 0 eV": 0.52, "−0.3 to 0 eV": 0.57, "0 to 0.3 eV": 0.44, "0 to 1.5 eV": 0.42}, "shares_at_the_fermi_level_percent": {"Bi 6p": 42, "Pd 4d": 36, "Ca 3d": 7, "Bi 6s": 5, "the rest": 11}, "states_at_the_fermi_level_per_eV_per_atom_of_its_element": {"Ca 3d": 0.32, "Pd 4d": 0.28, "Bi 6s": 0.062, "Bi 6p": 0.5}}, "structure": {"cell": {"a": 7.906, "c": 4.338}, "sites": [["Ca", "1a", 0, 0, 0], ["Pd", "3j", 0.5416, 0.4584, 0], ["Pd", "3k", 0.2052, 0.7948, 0.5], ["Bi", "1c", "1/3", "2/3", 0], ["Bi", "3k", 0.8135, 0.1865, 0.5]], "relaxed_in": "r²SCAN", "starting_structure": "a guess, made by putting other elements into a known structure and scaling its cell"}, "ground_state": {"method": "r²SCAN", "program": "our DFT code", "energy_above_hull_meV_per_atom": 84, "magnetic_order": "none"}, "notes_on_the_results": {"notes": ["Within 1.5 eV of the Fermi level the density of states, per eV and atom and averaged over about 0.1 eV, is highest (0.61) at −0.30 eV. Within 1.5 eV of the Fermi level it is lowest (0.33) at the upper end of that range."]}, "run_times": {"this_property": ["Our DFT code, r²SCAN single point with density of states, 2 runs (11 atoms, 200 k-points, 1,500-point k-mesh for the density of states): 30 to 42 s each on 16 vCPUs.", "Of these, the runs added for the analysis of the shells (methods run: r²SCAN) used 8.0 vCPU-minutes.", "Of these, the runs added for the analysis of the Fermi level (methods run: r²SCAN) used 11 vCPU-minutes.", "A calculation may also rest on runs that weren't added for it."]}}